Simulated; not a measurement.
{"material": "P6₃/mmc NbSe₂(0001) on I-42d CuBSe₂(110)", "family": "metals on semiconductors and insulators", "design": {"substrate": "CuBSe2", "film": "NbSe2", "fit": 1}, "method": "One abrupt interface between two stoichiometric slabs in vacuum, at 0 K, with the film strained to the substrate. Indices are on the axes of each space group's standard setting. Each crystal was relaxed beforehand in r²SCAN+rVV10 in VASP. The learned potential PET-MAD ranked its faces and endings, and with D3 chose the arrangement, and but for magnetic metals and some other magnets set the film's thinning and inner displacements and each slab's far face, which DFT holds as they are. r²SCAN+rVV10 in our DFT code (PAW, 480 eV, dipole correction) relaxed up to 6 Å on each side of the interface, and the same atoms of each slab alone, for up to three pairs of endings. The values are those of the pair with the highest work of separation less the cost of its two cuts, which is the potential's less what the bare slabs gain in DFT. Band edges are those of the unstrained bulk crystals in HSE06, plus any spin–orbit shift from r²SCAN in VASP, lined up by the atoms' potentials in each slab's middle, and followed to the interface along any field there.", "check_against_measurements": {"summary": "The barriers were compared with published measurements on 249 pairs, whatever face was measured and with a pair's two barriers related by its measured gap, and were 0.45 eV off for electrons and 0.53 for holes (root mean square), with the largest misses on wide gaps. Their differences between two substrates under one metal beat predicting none, though for electrons only narrowly without the gaps of over 5 eV, but those between two metals on one substrate didn't: they were 0.44 eV off against 0.38, though 70% of those measured at 0.2 eV or more had the right sign. The works were compared with those of 62 pairs, mostly from liquid drops on ceramics or glass and then raised by 28% (the median by which the solid metals' calculated surface energies exceed their liquids' measured surface tensions), and were 0.76 J/m² too high on average, most of all on nitrides, SiC and diamond, and their differences were worse than predicting none (1.04 against 0.54 J/m²). The dipole is unchecked. Where two metals' barriers were calculated to differ by 0.65 eV or more, the measured difference was typically a third of that, so a ranking of metals is the calculation's, and may not hold in real contacts. The 25 electron barriers that were calculated at 0.6 eV or less, with 1.5 eV or more for holes, were 0.5 eV too low on average. About a fifth of the library was added after this comparison: most of its magnets, ordered alloys and semimetals, every crystal of over 24 atoms, and those with Pr, Nd or a noble gas. Eleven electron barriers with those metals, seven of them Cr's, were then 0.77 eV off, or 0.43 without Cr on BN, which was 2.2 eV too low. Three more were stopped unfinished.", "properties": {"electron barrier": {"bar": "missed, with an error in a change of substrate of 0.63 eV, against a bar of 0.40 and 1.31 for predicting no change", "least_change_taken_as_resolved": "0.65 eV"}, "hole barrier": {"bar": "missed, with an error in a change of substrate of 0.80 eV, against a bar of 0.40 and 1.71 for predicting no change", "least_change_taken_as_resolved": "0.8 eV"}}, "failed": {"a barrier's change between two metals on one substrate": "an error of 0.44 eV, against a bar of 0.40 and 0.38 for predicting no change", "work of separation": "an error in a change of 1.04 J/m², against a bar of 0.45 and 0.54 for predicting no change"}}, "known_limit": "Against measurements of liquid metals on crystals with a gap, this method's works of separation did worse than predicting no change. They are those of ideal, clean faces, and can be many times the measured ones, above all on diamond, SiC and nitrides. Our DFT code often warns that a k-mesh, which is shifted off Γ, lacks the crystal's symmetry. For 107 bulk crystals with that warning, the HSE06 gaps were within 0.1 eV of VASP's. Its effect on the slabs is untested.", "warnings": ["Nothing tests how far the two crystals would react in time, or whether this interface could be grown. Other faces, endings or oxygen contents can give very different values."], "caution": "Some of these results are doubtful; see the notes after them.", "substrate": {"formula": "CuBSe2", "space_group": "I-42d", "lattice_lengths_A": [5.273, 5.273, 9.643], "face": "(110)", "cells_in_the_ending": 1, "outer_planes_before_relaxing": "CuBSe, Se at 0.3 Å, CuBSe at 2.0 Å, Se at 2.2 Å", "on_the_relaxed_bare_face": "each element's outermost atom lies at a depth of 0.0 Å for Se, 0.9 Å for Cu and 1.1 Å for B", "hse06_gap_eV": 2.34, "r2scan_rvv10_gap_without_spin_orbit_coupling_eV": 1.66, "spin_orbit_coupling_included": true, "bare_ionisation_energy_eV": 5.45, "bare_electron_affinity_eV": 3.1}, "film": {"formula": "NbSe2", "space_group": "P6_3/mmc", "lattice_lengths_A": [3.467, 3.467, 12.687], "face": "(0001)", "cells_in_the_ending": 1, "outer_planes_before_relaxing": "Se, Nb at 1.7 Å", "on_the_relaxed_bare_face": "each element's outermost atom lies at a depth of 0.0 Å for Se and 1.7 Å for Nb", "note": "The lattice lengths are the unstrained crystal's, and the bare levels the strained film's.", "bare_work_function_eV": 5.76}, "fit": "7 cells of NbSe₂(0001) on 2 of CuBSe₂(110), with [1-100] along [1-11], in 71.9 Å² and 122 atoms; the film is strained by +1.5% and −2.8% in the plane and +0.5% along its normal", "values": {"electron_barrier_eV": 1.96, "hole_barrier_eV": 0.38, "work_of_separation_J_per_m2": 0.27, "shortest_distance_across_A": 3.33, "interface_dipole_eV": 0.7}, "standard_errors": {"electron_barrier_eV": 0.2, "hole_barrier_eV": 0.2, "interface_dipole_eV": 0.2}, "definitions": {"electron_barrier_eV": "The substrate's conduction edge less the Fermi level.", "hole_barrier_eV": "The Fermi level less the substrate's valence edge.", "work_of_separation_J_per_m2": "The energy to part the interface into two relaxed slabs, with the film still strained.", "shortest_distance_across_A": "The shortest distance between an atom of the substrate and one of the film.", "interface_dipole_eV": "How far joining raises the film's levels against the substrate's, from where a common vacuum level puts them.", "standard_errors": "Rough allowances for tied endings, a field in a slab, charge in r²SCAN's bands or a semimetal's gap on the k-mesh. They aren't statistical, and leave out the method's own error."}, "search": ["the learned potential PET-MAD, with D3's dispersion, relaxed 32 placings, and has a work of separation of 0.32 J/m² for this one", "CuBSe₂ ends, before relaxing and in one cell of its face, in CuBSe, Se at 0.3 Å, CuBSe at 2.0 Å, Se at 2.2 Å", "NbSe₂ ends, before relaxing and in one cell of its face, in Se, Nb at 1.7 Å"], "other_endings": [], "bonding": "shortest distance across 3.33 Å (Se–Se, the film's atom first); contacts within 1.17 times their covalent radii and 0.7 Å of both atoms' shortest: none", "structure": {"cell_A": [[6.095, 0.0, 0.0], [3.029, 11.799, 0.0], [0.0, 0.0, 44.8]], "symbols": "Se Cu B Se Se Cu B Se Se Cu B Se Se Cu B Se Se Cu B Se Se Cu B Se Se Cu B Se Se Cu B Se Se Cu B Se Se Cu B Se Se Cu B Se Se Cu B Se Se Cu B Se Se Cu B Se Se Cu B Se Se Cu B Se Se Cu B Se Se Cu B Se Se Cu B Se Se Cu B Se Se Nb Se Se Nb Se Se Nb Se Se Nb Se Se Nb Se Se Nb Se Se Nb Se Se Nb Se Se Nb Se Se Nb Se Se Nb Se Se Nb Se Se Nb Se Se Nb Se", "substrate_atoms": 80, "positions_from_the_learned_potential_A": [[5.23, 0.95, 7.27], [6.46, 11.61, 8.2], [5.56, 2.56, 8.27], [1.32, 3.39, 7.93], [4.34, 3.62, 9.47], [5.97, 0.22, 9.44], [2.36, 2.94, 9.65], [2.18, 0.87, 9.86], [1.47, 3.82, 11.35], [5.36, 2.96, 11.53], [6.07, 11.79, 11.53], [5.03, 0.61, 11.66], [1.99, 0.6, 13.21], [2.28, 2.95, 13.38], [6.1, 0.0, 13.38], [4.48, 3.82, 13.55], [5.25, 0.87, 15.07], [3.05, 0.0, 15.24], [5.33, 2.95, 15.24], [1.22, 3.55, 15.41], [4.27, 3.55, 16.93], [6.1, 0.0, 17.11], [2.28, 2.95, 17.11], [2.2, 0.87, 17.28], [1.43, 3.82, 18.8], [5.33, 2.95, 18.97], [3.05, 0.0, 18.97], [5.04, 0.6, 19.14], [1.98, 0.6, 20.68], [2.3, 2.96, 20.83], [9.11, 11.78, 20.82], [4.5, 3.81, 21.0], [5.24, 0.86, 22.5], [2.92, 0.27, 22.89], [5.4, 2.94, 22.7], [1.27, 3.63, 22.89], [4.36, 3.36, 24.43], [3.34, 11.58, 24.2], [2.5, 2.53, 24.04], [2.15, 0.92, 25.04], [3.7, 6.85, 7.27], [1.89, 5.71, 8.2], [4.03, 8.46, 8.27], [5.88, 9.29, 7.93], [2.8, 9.52, 9.47], [4.43, 6.12, 9.44], [6.92, 8.84, 9.65], [6.74, 6.77, 9.86], [6.03, 9.72, 11.35], [3.83, 8.86, 11.53], [7.6, 5.89, 11.53], [3.5, 6.51, 11.66], [6.55, 6.5, 13.21], [6.84, 8.85, 13.38], [4.56, 5.9, 13.38], [2.95, 9.72, 13.55], [3.71, 6.77, 15.07], [7.61, 5.9, 15.24], [3.8, 8.85, 15.24], [5.78, 9.45, 15.41], [2.74, 9.45, 16.93], [4.56, 5.9, 17.11], [6.84, 8.85, 17.11], [6.76, 6.77, 17.28], [6.0, 9.72, 18.8], [3.8, 8.85, 18.97], [7.61, 5.9, 18.97], [3.5, 6.5, 19.14], [6.54, 6.5, 20.67], [6.85, 8.86, 20.84], [4.55, 5.88, 20.82], [2.96, 9.71, 21.0], [3.7, 6.76, 22.5], [7.48, 6.15, 22.87], [3.85, 8.83, 22.7], [5.82, 9.54, 22.89], [2.8, 9.26, 24.43], [4.82, 5.69, 24.25], [7.04, 8.43, 24.03], [6.71, 6.81, 25.01], [2.83, 5.03, 37.53], [4.84, 5.02, 35.85], [2.83, 5.03, 34.2], [3.83, 3.35, 31.26], [4.84, 5.04, 29.57], [3.81, 3.32, 27.93], [5.88, 3.34, 37.53], [1.8, 3.34, 35.85], [5.88, 3.34, 34.2], [0.78, 1.66, 31.27], [1.83, 3.34, 29.61], [0.76, 1.66, 27.97], [8.91, 11.77, 37.53], [4.83, 11.77, 35.85], [8.92, 11.77, 34.2], [3.84, 10.06, 31.25], [4.85, 11.77, 29.61], [3.84, 10.1, 27.91], [2.83, 1.65, 37.53], [4.85, 1.65, 35.85], [2.84, 1.66, 34.2], [6.87, 11.75, 31.27], [4.85, 1.65, 29.62], [6.88, 11.76, 27.94], [2.82, 8.4, 37.53], [4.84, 8.4, 35.85], [2.83, 8.4, 34.2], [3.81, 6.71, 31.23], [4.85, 8.38, 29.56], [3.82, 6.7, 27.86], [5.87, 10.08, 37.53], [7.88, 10.08, 35.85], [5.87, 10.08, 34.2], [6.86, 8.38, 31.23], [7.93, 10.08, 29.6], [6.88, 8.42, 27.93], [5.87, 6.71, 37.53], [1.79, 6.71, 35.85], [5.88, 6.71, 34.2], [6.86, 5.04, 31.24], [1.82, 6.7, 29.56], [6.87, 5.0, 27.91]], "relaxed_positions_A": [[5.23, 0.95, 7.27], [6.46, 11.61, 8.2], [5.56, 2.56, 8.27], [1.32, 3.39, 7.93], [4.34, 3.62, 9.47], [5.97, 0.22, 9.44], [2.36, 2.94, 9.65], [2.18, 0.87, 9.86], [1.47, 3.82, 11.35], [5.36, 2.96, 11.53], [6.07, 11.79, 11.53], [5.03, 0.61, 11.66], [1.99, 0.6, 13.21], [2.28, 2.95, 13.38], [6.1, 0.0, 13.38], [4.48, 3.82, 13.55], [5.25, 0.87, 15.07], [3.05, 0.0, 15.24], [5.33, 2.95, 15.24], [1.22, 3.55, 15.41], [4.27, 3.55, 16.93], [6.1, 0.0, 17.11], [2.28, 2.95, 17.11], [2.2, 0.87, 17.28], [1.43, 3.82, 18.8], [5.33, 2.95, 18.97], [3.05, 0.0, 18.97], [5.04, 0.6, 19.14], [1.98, 0.59, 20.68], [2.29, 2.95, 20.83], [9.11, 11.77, 20.82], [4.5, 3.81, 21.0], [5.25, 0.86, 22.49], [2.93, 0.3, 22.93], [5.4, 2.94, 22.68], [1.27, 3.64, 22.87], [4.35, 3.33, 24.41], [3.3, 11.56, 24.23], [2.5, 2.48, 23.98], [2.12, 0.92, 25.05], [3.7, 6.85, 7.27], [1.89, 5.71, 8.2], [4.03, 8.46, 8.27], [5.88, 9.29, 7.93], [2.8, 9.52, 9.47], [4.43, 6.12, 9.44], [6.92, 8.84, 9.65], [6.74, 6.77, 9.86], [6.03, 9.72, 11.35], [3.83, 8.86, 11.53], [7.6, 5.89, 11.53], [3.5, 6.51, 11.66], [6.55, 6.5, 13.21], [6.84, 8.85, 13.38], [4.56, 5.9, 13.38], [2.95, 9.72, 13.55], [3.71, 6.77, 15.07], [7.61, 5.9, 15.24], [3.8, 8.85, 15.24], [5.78, 9.45, 15.41], [2.74, 9.45, 16.93], [4.56, 5.9, 17.11], [6.84, 8.85, 17.11], [6.76, 6.77, 17.28], [6.0, 9.72, 18.8], [3.8, 8.85, 18.97], [7.61, 5.9, 18.97], [3.5, 6.5, 19.14], [6.54, 6.5, 20.68], [6.84, 8.86, 20.84], [4.55, 5.88, 20.82], [2.96, 9.7, 21.0], [3.71, 6.76, 22.49], [7.49, 6.17, 22.91], [3.86, 8.84, 22.69], [5.81, 9.54, 22.88], [2.79, 9.23, 24.41], [4.83, 5.67, 24.24], [7.05, 8.38, 23.98], [6.7, 6.8, 25.03], [2.76, 5.03, 37.67], [4.77, 5.03, 35.99], [2.76, 5.03, 34.34], [3.83, 3.37, 31.32], [4.85, 5.06, 29.62], [3.82, 3.34, 27.97], [5.81, 3.34, 37.67], [1.73, 3.34, 35.99], [5.81, 3.34, 34.34], [0.77, 1.66, 31.31], [1.83, 3.34, 29.66], [0.76, 1.67, 28.0], [8.84, 11.77, 37.67], [4.76, 11.77, 35.99], [8.85, 11.77, 34.34], [3.85, 10.08, 31.29], [4.87, 11.8, 29.65], [3.85, 10.11, 27.97], [2.76, 1.66, 37.67], [4.78, 1.66, 35.99], [2.77, 1.66, 34.34], [6.88, 11.76, 31.31], [4.83, 1.67, 29.66], [6.89, 11.76, 27.98], [2.75, 8.4, 37.67], [4.77, 8.4, 35.99], [2.76, 8.4, 34.34], [3.8, 6.72, 31.29], [4.85, 8.36, 29.61], [3.81, 6.71, 27.91], [5.8, 10.09, 37.67], [7.81, 10.09, 35.99], [5.8, 10.09, 34.34], [6.86, 8.39, 31.28], [7.93, 10.07, 29.65], [6.88, 8.42, 27.96], [5.8, 6.72, 37.67], [1.72, 6.71, 35.99], [5.81, 6.72, 34.34], [6.86, 5.04, 31.28], [1.8, 6.71, 29.61], [6.87, 5.0, 27.96]], "largest_force_eV_per_A": 0.066}, "notes_on_the_results": {"warnings": ["The Fermi level has reached r²SCAN's own valence band, whose carriers hold it back, so the barriers are less sure. The edges are read just behind the relaxed atoms."]}, "run_times": ["structure search with the learned potential PET-MAD and D3 (122 atoms): 228 s on 16 vCPUs (AMD EPYC).", "r²SCAN+rVV10 potentials and edges of a bulk crystal in our DFT code (8 atoms): 9 s on 16 vCPUs (AMD EPYC).", "HSE06 band edges of a bulk crystal in our DFT code (8 atoms): 15 s on 16 vCPUs (AMD EPYC).", "r²SCAN+rVV10 relaxation of a slab in our DFT code, 3 runs (42 to 122 atoms): 15 to 536 s each on 16 vCPUs (AMD EPYC).", "r²SCAN+rVV10 single point of a slab in our DFT code, 3 runs (42 to 122 atoms): 26 to 306 s each on 16 vCPUs (AMD EPYC)."]}